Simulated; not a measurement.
{"formula": "La12Ir6Sn", "space_group": "Im-3", "property": "Bader charges", "method": {"name": "r²SCAN, with Bader's analysis of the density", "program": "our DFT code", "known_error": "In our tests on over 100 crystals, our DFT code's and VASP's mean charges of an element differed by 0.01 e in the median, and by about 0.3 e at most, in perchlorates, where our DFT code's match a calculation with all the electrons."}, "notes": ["A Bader charge is not an oxidation state: in a salt it's usually smaller, and in an alloy it also counts how the atoms share the space.", "Our own script averages the atoms' charges, and gives any maximum of the density on a bond between two like atoms of a non-metal or metalloid to those atoms.", "Electrons between the atoms, as in an electride, count as an atom's unless the density has a maximum there.", "The values leave out spin–orbit coupling."], "structure": {"cell": {"a": 10.441}, "sites": [["La", "24g", 0, 0.1851, 0.3119], ["Ir", "12e", 0.1331, 0, 0.5], ["Sn", "2a", 0, 0, 0]], "relaxed_in": "r²SCAN", "starting_structure": "a guess, made by putting other elements into a known structure and scaling its cell"}, "values": {"mean_charges_e": {"La": 1.1, "Ir": -1.77, "Sn": -1.97}, "mean_basin_volumes_Å3": {"La": 27.6, "Ir": 29.4, "Sn": 52.0}, "electrons_outside_the_atoms_per_formula_unit": 0.62}, "ground_state": {"method": "r²SCAN", "program": "our DFT code", "energy_above_hull_meV_per_atom": 65, "magnetic_order": "none"}, "notes_on_the_results": {"notes": ["The density has maxima away from the nuclei, whose 0.62 electrons per formula unit belong to no atom."]}, "run_times": {"this_property": ["Our DFT code, r²SCAN single point with Bader charges (19 atoms, 6×6×6 k-mesh): 20 s on 16 vCPUs (Intel Xeon)."]}}